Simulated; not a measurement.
{"property": "nucleation of a metal on a surface: a small cluster, flat against heaped", "metal": "Nb", "atoms": 5, "substrate": "monolayer MoSe₂", "series": ["Nb clusters on monolayer MoSe₂, by the number of atoms", "Clusters of 5 atoms on monolayer MoSe₂, by the metal", "Clusters of 5 Nb atoms, by the substrate"], "slab": "It's one free-standing layer. Its cell has 48 atoms.", "method": "Plane-wave PAW DFT, with a dipole correction, a 2×2 k-mesh and 0.03 eV of Gaussian smearing, from which the energies are extrapolated to none. r²SCAN+rVV10 (cutoff 450 eV) chose the structures. PBEsol (420 eV) and rev-vdW-DF2 (420 eV) relaxed those again wherever they give a value, with no wider search. Each of these has its own lattice constant. In the DFT code each final energy had a search for lower electronic states with collinear spins, which doesn't try every magnetic order. There is no spin–orbit, zero-point or thermal term, and no vibrations were calculated. The free atom is in each method's lowest state, which needn't be the real atom's.", "search": "The learned potentials PET-MAD-S v1.6.0 and PET-OMat-S v1.0.0 (with D3) and a third one relaxed 470 random, grown and altered starts, and any that split or came within 4.3 Å of its periodic image was dropped. r²SCAN+rVV10 at 450 eV on a 1×1 k-mesh shifted off Γ began to relax 20 of their low structures, and went on with 7, of which 3 had the full settings. A potential also chose some of the relaxations' steps, but every structure here ends on DFT's own forces (at most 0.06 eV/Å, or 0.08 in the other relaxed methods).", "definitions": "A cluster is heaped if an atom sits on top of others, or stands over 1.2 Å above one and clearly further from the slab, so an upright one counts. Any other is called flat, and can be tilted, puckered or even three-dimensional. Either may be a saddle. One under which a bond of the slab has parted counts apart, as reacted. Reactions, alloying and defects weren't searched for. But for their difference, the energies are of the lower of flat and heaped, and a positive binding is a gain.", "known_errors": "This method missed our own marks against measurements. In r²SCAN+rVV10, dimers' binding on metals had a median error of 47% (0.09 eV; always guessing the measured median gives 34%), too strong in 6 of 14, with the right sign in 10 of 11 changes over 0.1 eV. Lone atoms' binding, nearly all on metals, had a median error of 26% (0.53 eV; always guessing the measured median gives 15%), too strong in 21 of 26, with the right sign in 48 of 62 changes over 0.1 eV. Whether the flat cluster of six is the lower gave the observed wetting in 50 of 59 pairs, and wrongly said 'wets' in 9 and 'does not wet' in 0, while guessing that metals alone are wetted gets 50. No nitride, silica or passivated face was among these. A search of twice the effort from another seed, on 25 random pairs of this sort, ended over 0.1 eV lower for 8 of 129 structures and as much higher for 1 (by at most 1.2 eV, or 11% of that one's binding against free atoms). It found 6 forms that the first hadn't, and missed 3. With a denser mesh (and a metal one layer thicker) or a wider sheet, the binding per atom of 12 clusters of four against free atoms moved by at most 0.09 eV (2%). Heaped less flat moved by at most 0.11 eV (10% of its mean size), but for one case whose new search missed the lowest heap, by 2.0 eV.", "doubts": ["Some of these results are doubtful; see the notes after them."], "note": "Its flat form's atoms differ in height by 0.9 Å, so that form isn't a level layer.", "energies_eV": {"heaped less flat, for the whole cluster (positive if flat is lower)": {"r²SCAN+rVV10": -1.67, "PBEsol": -1.64, "rev-vdW-DF2": -1.64}, "binding per atom, against lone adatoms": {"r²SCAN+rVV10": 2.06}, "binding of the last atom, against a lone adatom": {"r²SCAN+rVV10": 3.11}, "energy per atom over the bulk metal": {"r²SCAN+rVV10": 2.53, "PBEsol": 2.5, "rev-vdW-DF2": 2.44}, "binding per atom, against free atoms": {"r²SCAN+rVV10": 4.23, "PBEsol": 5.2, "rev-vdW-DF2": 4.91}, "binding against two clusters, of 3 and 2 atoms": {"r²SCAN+rVV10": 4.27, "PBEsol": 4.08, "rev-vdW-DF2": 4.18}}, "agreement_on_the_sign": {"heaped less flat, for the whole cluster (positive if flat is lower)": "all 3 methods agree", "binding per atom, against lone adatoms": "all 3 methods agree"}, "structures_in_r²SCAN+rVV10": {"surface_cell_ang": [[13.22, 0.0], [6.61, 11.44]], "flat": {"shape": "three-dimensional", "raised_atoms": 0, "distances_between_neighbours_ang": [2.29, 2.47, 2.5, 2.54, 2.57, 2.73, 2.88], "each_atom's_nearest_in_the_slab_ang": ["Se 2.56", "Se 2.58", "Se 2.75", "Se 2.51, Se 2.52, Se 2.72", "Se 2.57, Se 2.68"], "heights_over_the_clean_slab's_highest_atom_but_H_ang": [2.33, 2.6, 2.49, 1.66, 1.86], "largest_move_of_a_slab_atom_but_H_ang": 0.27, "bader_charge_e": 2.02, "atoms'_Hirshfeld_moments_muB": [0.0, -0.1, 0.0, 0.4, 0.7], "moment_of_the_cell_muB": 1.0, "highest_filled_and_lowest_empty_level_on_the_mesh_from_the_vacuum_eV": [-3.81, -3.53], "binding_within_the_cluster_lifted_off_and_frozen_eV": 14.18, "binding_of_that_frozen_cluster_to_the_slab_eV": 5.32, "distance_to_its_periodic_image_ang": 8.9, "atoms_from_its_middle_ang": ["Nb -1.18 -0.09 0.14", "Nb 1.10 -1.17 0.41", "Nb 1.34 1.29 0.30", "Nb -0.77 -2.54 -0.53", "Nb -0.49 2.51 -0.33"], "nearest_slab_atoms_ang": ["Se 1.10 -1.87 -2.07", "Se -2.59 -1.80 -2.11", "Se -0.83 0.81 -2.22", "Se 0.91 3.86 -2.17", "Se -0.80 -4.72 -2.15", "Se 2.49 1.00 -2.18", "Se -2.45 3.84 -2.15", "Mo -0.83 -2.74 -3.79"]}, "heaped": {"shape": "three-dimensional", "raised_atoms": 1, "distances_between_neighbours_ang": [2.33, 2.41, 2.54, 2.55, 2.63, 2.63, 2.82, 2.82, 2.94], "each_atom's_nearest_in_the_slab_ang": ["Se 2.47, Se 2.62, Se 2.72", "Se 2.89", "Se 4.29", "Se 2.47, Se 2.62, Se 2.72", "Se 2.78, Se 2.78"], "heights_over_the_clean_slab's_highest_atom_but_H_ang": [1.74, 3.08, 4.07, 1.74, 2.29], "largest_move_of_a_slab_atom_but_H_ang": 0.37, "bader_charge_e": 1.8, "atoms'_Hirshfeld_moments_muB": [0.1, 0.2, 0.0, 0.1, -0.1], "moment_of_the_cell_muB": 1.0, "highest_filled_and_lowest_empty_level_on_the_mesh_from_the_vacuum_eV": [-3.81, -3.38], "binding_within_the_cluster_lifted_off_and_frozen_eV": 16.47, "binding_of_that_frozen_cluster_to_the_slab_eV": 4.7, "distance_to_its_periodic_image_ang": 10.2, "atoms_from_its_middle_ang": ["Nb 0.54 -1.39 -0.84", "Nb -1.57 -0.91 0.49", "Nb 0.33 0.19 1.49", "Nb -0.93 1.16 -0.84", "Nb 1.63 0.94 -0.29"], "nearest_slab_atoms_ang": ["Se -1.30 -0.75 -2.37", "Se 2.38 -0.55 -2.51", "Se 0.72 2.34 -2.51", "Se 0.63 -3.51 -2.54", "Se -2.72 2.30 -2.54", "Mo 0.61 -1.50 -4.18", "Mo -1.00 1.27 -4.18"]}}, "lone_adatom": {"binding_against_the_free_atom_eV": {"r²SCAN+rVV10": 2.17}, "in_r²SCAN+rVV10": {"each_atom's_nearest_in_the_slab_ang": ["Se 2.50, Se 2.50, Se 2.50"], "heights_over_the_clean_slab's_highest_atom_but_H_ang": [1.51], "largest_move_of_a_slab_atom_but_H_ang": 0.18, "bader_charge_e": 0.91, "atoms'_Hirshfeld_moments_muB": [2.8], "moment_of_the_cell_muB": 5.0, "highest_filled_and_lowest_empty_level_on_the_mesh_from_the_vacuum_eV": [-4.03, -3.33]}}, "free_atom's_unpaired_electrons": {"r²SCAN+rVV10": 5.0, "PBEsol": 5.0, "rev-vdW-DF2": 5.0, "HSE06+D3(BJ)": 5.0}, "bulk_metal_cohesive_energy_eV": {"r²SCAN+rVV10": 6.76, "PBEsol": 7.7, "rev-vdW-DF2": 7.34}, "clean_slab_in_r²SCAN+rVV10": {"band_edges_from_the_vacuum_on_a_3x3_mesh_through_Gamma_eV": [-5.58, -4.01]}, "other_runs": "Those of the lone adatom, the clean slab and the other references are in this pair's record of two atoms, and each smaller cluster's in its own.", "notes_on_the_results": {"doubts": ["With 2 Nb a reacted structure lies lower in r²SCAN+rVV10, so the intact ones that the energies use are only metastable.", "The program questioned the state or energy of the heaped cluster in PBEsol (unconfirmed_state), the free atom in PBEsol (fractionally_occupied_shell) and the free atom in rev-vdW-DF2 (fractionally_occupied_shell)."]}, "run_times": ["relaxations with a learned potential, and not DFT, 5 runs (53 atoms): 1 to 23 s each on one shared H100.", "search for a cluster's structures on the learned potential PET-MAD-S v1.6.0 (53 atoms): 260 s on 8 vCPUs (AMD EPYC).", "search for a cluster's structures on the learned potential PET-OMat-S v1.0.0 (53 atoms): 145 s on 8 vCPUs (Intel Xeon).", "r²SCAN+rVV10 points of a first look at a cluster, in the DFT code, 12 runs (53 atoms): 15 to 24 s each on one H100.", "r²SCAN+rVV10 points of a first look at a cluster (first steps chosen on PET-OMat-S v1.0.0, corrected to them), in the DFT code, 5 runs (53 atoms): 21 to 25 s each on one H100.", "r²SCAN+rVV10 points of a first look at a cluster (first steps chosen on PET-MAD-S v1.6.0, corrected to them), in the DFT code, 3 runs (53 atoms): 23 to 36 s each on one H100.", "r²SCAN+rVV10 points that relax a cluster, in the DFT code, 4 runs (53 atoms): 18 to 30 s each on one H100.", "r²SCAN+rVV10 points that relax a cluster (first steps chosen on PET-MAD-S v1.6.0, corrected to them), in the DFT code, 2 runs (53 atoms): 26 to 67 s each on one H100.", "r²SCAN+rVV10 points that relax a cluster (first steps chosen on PET-OMat-S v1.0.0, corrected to them), in the DFT code (53 atoms): 37 s on one H100.", "r²SCAN+rVV10 points that relax a cluster, with the search for lower states (first steps chosen on PET-MAD-S v1.6.0, corrected to them), in the DFT code (53 atoms): 95 s on one H100.", "r²SCAN+rVV10 points that relax a cluster, with the search for lower states, in the DFT code (53 atoms): 31 s on one H100.", "r²SCAN+rVV10 points that relax a cluster, with the search for lower states (first steps chosen on PET-OMat-S v1.0.0, corrected to them), in the DFT code (53 atoms): 45 s on one H100.", "PBEsol points that relax a cluster, with the search for lower states (first steps chosen on PET-MAD-S v1.6.0, corrected to them), in the DFT code (53 atoms): 38 s on one H100.", "rev-vdW-DF2 points that relax a cluster, with the search for lower states (first steps chosen on PET-MAD-S v1.6.0, corrected to them), in the DFT code (53 atoms): 36 s on one H100.", "r²SCAN+rVV10 single points of a cluster lifted off its slab, with the search for lower states, in the DFT code, 2 runs (5 atoms): 13 to 19 s each on one H100.", "PBEsol points that relax a cluster, with the search for lower states (first steps chosen on PET-OMat-S v1.0.0, corrected to them), in the DFT code (53 atoms): 38 s on one H100.", "rev-vdW-DF2 points that relax a cluster, with the search for lower states (first steps chosen on PET-OMat-S v1.0.0, corrected to them), in the DFT code (53 atoms): 35 s on one H100."]}